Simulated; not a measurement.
{"material": "P6₄22 TaSi₂(0001) on P-3m1 HfS₂(0001)", "family": "metals on semiconductors and insulators", "design": {"substrate": "HfS2", "film": "TaSi2", "fit": 1}, "method": "One abrupt interface between two stoichiometric slabs in vacuum, at 0 K, with the film strained to the substrate. Indices are on the axes of each space group's standard setting. Each crystal was relaxed beforehand in r²SCAN+rVV10 in VASP. The learned potential PET-MAD ranked its faces and endings, and with D3 chose the arrangement, and but for magnetic metals and some other magnets set the film's thinning and inner displacements and each slab's far face, which DFT holds as they are. r²SCAN+rVV10 in our DFT code (PAW, 480 eV, dipole correction) relaxed up to 6 Å on each side of the interface, and the same atoms of each slab alone, for up to three pairs of endings. The values are those of the pair with the highest work of separation less the cost of its two cuts, which is the potential's less what the bare slabs gain in DFT. Band edges are those of the unstrained bulk crystals in HSE06, plus any spin–orbit shift from r²SCAN in VASP, lined up by the atoms' potentials in each slab's middle, and followed to the interface along any field there.", "check_against_measurements": {"summary": "The barriers were compared with published measurements on 249 pairs, whatever face was measured and with a pair's two barriers related by its measured gap, and were 0.45 eV off for electrons and 0.53 for holes (root mean square), with the largest misses on wide gaps. Their differences between two substrates under one metal beat predicting none, though for electrons only narrowly without the gaps of over 5 eV, but those between two metals on one substrate didn't: they were 0.44 eV off against 0.38, though 70% of those measured at 0.2 eV or more had the right sign. The works were compared with those of 62 pairs, mostly from liquid drops on ceramics or glass and then raised by 28% (the median by which the solid metals' calculated surface energies exceed their liquids' measured surface tensions), and were 0.76 J/m² too high on average, most of all on nitrides, SiC and diamond, and their differences were worse than predicting none (1.04 against 0.54 J/m²). The dipole is unchecked. Where two metals' barriers were calculated to differ by 0.65 eV or more, the measured difference was typically a third of that, so a ranking of metals is the calculation's, and may not hold in real contacts. The 25 electron barriers that were calculated at 0.6 eV or less, with 1.5 eV or more for holes, were 0.5 eV too low on average. About a fifth of the library was added after this comparison: most of its magnets, ordered alloys and semimetals, every crystal of over 24 atoms, and those with Pr, Nd or a noble gas. Eleven electron barriers with those metals, seven of them Cr's, were then 0.77 eV off, or 0.43 without Cr on BN, which was 2.2 eV too low. Three more were stopped unfinished.", "properties": {"electron barrier": {"bar": "missed, with an error in a change of substrate of 0.63 eV, against a bar of 0.40 and 1.31 for predicting no change", "least_change_taken_as_resolved": "0.65 eV"}, "hole barrier": {"bar": "missed, with an error in a change of substrate of 0.80 eV, against a bar of 0.40 and 1.71 for predicting no change", "least_change_taken_as_resolved": "0.8 eV"}}, "failed": {"a barrier's change between two metals on one substrate": "an error of 0.44 eV, against a bar of 0.40 and 0.38 for predicting no change", "work of separation": "an error in a change of 1.04 J/m², against a bar of 0.45 and 0.54 for predicting no change"}}, "known_limit": "Against measurements of liquid metals on crystals with a gap, this method's works of separation did worse than predicting no change. They are those of ideal, clean faces, and can be many times the measured ones, above all on diamond, SiC and nitrides.", "warnings": ["Nothing tests how far the two crystals would react in time, or whether this interface could be grown. Other faces, endings or oxygen contents can give very different values."], "caution": "Some of these results are doubtful; see the notes after them.", "substrate": {"formula": "HfS2", "space_group": "P-3m1", "lattice_lengths_A": [3.63, 3.63, 5.885], "face": "(0001)", "cells_in_the_ending": 1, "outer_planes_before_relaxing": "S, Hf at 1.4 Å, S at 2.9 Å", "on_the_relaxed_bare_face": "each element's outermost atom lies at a depth of 0.0 Å for S and 1.4 Å for Hf", "hse06_gap_eV": 1.85, "r2scan_rvv10_gap_without_spin_orbit_coupling_eV": 1.33, "spin_orbit_coupling_included": true, "bare_ionisation_energy_eV": 6.81, "bare_electron_affinity_eV": 4.96}, "film": {"formula": "TaSi2", "space_group": "P6_422", "lattice_lengths_A": [4.767, 4.767, 6.553], "face": "(0001)", "cells_in_the_ending": 1, "outer_planes_before_relaxing": "TaSi₂, TaSi₂ at 2.2 Å", "on_the_relaxed_bare_face": "each element's outermost atom lies at a depth of 0.0 Å for Si and 0.2 Å for Ta", "note": "The lattice lengths are the unstrained crystal's, and the bare levels the strained film's.", "bare_work_function_eV": 4.33}, "fit": "4 cells of TaSi₂(0001) on 7 of HfS₂(0001), with [11-20] along [5-4-10], in 79.9 Å² and 156 atoms; the film is strained by +0.7% and +0.7% in the plane and −0.1% along its normal", "values": {"electron_barrier_eV": 0.24, "hole_barrier_eV": 1.61, "work_of_separation_J_per_m2": 0.76, "shortest_distance_across_A": 2.58, "interface_dipole_eV": -0.87}, "standard_errors": {"electron_barrier_eV": 0.2, "hole_barrier_eV": 0.2, "interface_dipole_eV": 0.2}, "definitions": {"electron_barrier_eV": "The substrate's conduction edge less the Fermi level.", "hole_barrier_eV": "The Fermi level less the substrate's valence edge.", "work_of_separation_J_per_m2": "The energy to part the interface into two relaxed slabs, with the film still strained.", "shortest_distance_across_A": "The shortest distance between an atom of the substrate and one of the film.", "interface_dipole_eV": "How far joining raises the film's levels against the substrate's, from where a common vacuum level puts them.", "standard_errors": "Rough allowances for tied endings, a field in a slab, charge in r²SCAN's bands or a semimetal's gap on the k-mesh. They aren't statistical, and leave out the method's own error."}, "search": ["the learned potential PET-MAD, with D3's dispersion, relaxed 32 placings, and has a work of separation of 1.02 J/m² for this one", "HfS₂ ends, before relaxing and in one cell of its face, in S, Hf at 1.4 Å, S at 2.9 Å", "TaSi₂ ends, before relaxing and in one cell of its face, in TaSi₂, TaSi₂ at 2.2 Å", "TaSi₂ is chiral, and the search may have laid it in either hand"], "other_endings": [], "bonding": "shortest distance across 2.58 Å (Si–S, the film's atom first); contacts within 1.17 times their covalent radii and 0.7 Å of both atoms' shortest: Ta–S 5.0 per nm² at 2.61–2.93 Å", "structure": {"cell_A": [[-1.815, 9.431, 0.0], [-7.26, -6.287, 0.0], [0.0, 0.0, 48.0]], "symbols": "S Hf S S Hf S S Hf S S Hf S S Hf S S Hf S S Hf S S Hf S S Hf S S Hf S S Hf S S Hf S S Hf S S Hf S S Hf S S Hf S S Hf S S Hf S S Hf S S Hf S S Hf S S Hf S S Hf S S Hf S S Hf S S Hf S S Hf S S Hf S Ta Si Si Ta Si Si Ta Si Si Ta Si Si Ta Si Si Ta Si Si Ta Si Si Ta Si Si Ta Si Si Ta Si Si Ta Si Si Ta Si Si Ta Si Si Ta Si Si Ta Si Si Ta Si Si Ta Si Si Ta Si Si Ta Si Si Ta Si Si Ta Si Si Ta Si Si Ta Si Si Ta Si Si", "substrate_atoms": 84, "positions_from_the_learned_potential_A": [[-3.63, -2.1, 7.05], [-5.45, -3.16, 8.48], [-5.45, -1.06, 9.92], [-3.63, -2.1, 12.93], [-5.44, -3.14, 14.36], [-5.44, -1.05, 15.8], [-3.63, -2.1, 18.81], [-5.44, -3.14, 20.25], [-5.44, -1.05, 21.68], [-3.66, -2.15, 24.62], [-5.42, -3.13, 26.15], [-5.48, -0.96, 27.47], [-5.45, 1.04, 7.05], [-7.27, -0.01, 8.48], [-7.26, 2.09, 9.92], [-5.44, 1.05, 12.93], [-7.26, 0.0, 14.36], [-7.26, 2.1, 15.8], [-5.44, 1.05, 18.81], [-7.26, 0.0, 20.25], [-7.26, 2.1, 21.68], [-5.5, 1.08, 24.54], [-7.29, -0.01, 25.94], [-7.34, 2.01, 27.59], [-1.82, 1.04, 7.05], [-3.64, -0.01, 8.48], [-3.63, 2.09, 9.92], [-1.81, 1.05, 12.93], [-3.63, 0.0, 14.36], [-3.63, 2.1, 15.8], [-1.81, 1.05, 18.81], [-3.63, 0.0, 20.25], [-3.63, 2.1, 21.68], [-1.77, 1.04, 24.6], [-3.67, 0.02, 25.92], [-3.62, 2.07, 27.38], [-3.63, 4.18, 7.05], [-5.45, 3.13, 8.48], [-5.45, 5.23, 9.92], [-3.63, 4.19, 12.93], [-5.44, 3.14, 14.36], [-5.44, 5.24, 15.8], [-3.63, 4.19, 18.81], [-5.44, 3.14, 20.25], [-5.44, 5.24, 21.68], [-3.67, 4.23, 24.59], [-5.44, 3.11, 26.02], [-5.31, 5.14, 27.59], [-7.26, 4.18, 7.05], [-1.82, 9.42, 8.48], [-7.26, -4.2, 9.92], [-7.26, 4.19, 12.93], [0.0, 0.0, 14.36], [-7.26, -4.19, 15.8], [-7.26, 4.19, 18.81], [0.0, 0.0, 20.25], [-7.26, -4.19, 21.68], [-7.31, 4.21, 24.74], [-0.06, 0.04, 26.15], [-7.3, -4.07, 27.63], [-7.26, -2.1, 7.05], [-1.82, 3.13, 8.48], [-1.82, 5.23, 9.92], [-7.26, -2.1, 12.93], [-1.81, 3.14, 14.36], [-1.81, 5.24, 15.8], [-7.26, -2.1, 18.81], [-1.81, 3.14, 20.25], [-1.81, 5.24, 21.68], [-7.2, -2.14, 24.61], [-1.84, 3.17, 25.95], [-1.8, 5.22, 27.45], [-1.82, 7.33, 7.05], [-3.64, 6.27, 8.48], [-1.82, -1.06, 9.92], [-1.81, 7.33, 12.93], [-3.63, 6.29, 14.36], [-1.81, -1.05, 15.8], [-1.81, 7.33, 18.81], [-3.63, 6.29, 20.25], [-1.81, -1.05, 21.68], [-1.87, 7.42, 24.66], [-3.64, 6.3, 26.04], [-1.98, -0.98, 27.55], [-7.29, -0.9, 40.84], [-1.82, 7.53, 40.95], [-5.51, -3.03, 40.95], [-5.02, -1.68, 38.76], [-7.81, -2.22, 38.75], [-6.77, 0.43, 38.75], [-6.84, -3.25, 36.6], [-1.41, 5.07, 36.59], [-5.91, -0.58, 36.59], [-7.29, -0.9, 34.42], [-1.89, 7.52, 34.43], [-5.43, -3.02, 34.43], [-5.03, -1.66, 32.26], [-7.81, -2.21, 32.24], [-6.76, 0.42, 32.24], [-6.88, -3.31, 30.11], [-1.3, 5.08, 30.0], [-6.0, -0.59, 30.02], [-4.57, 6.96, 40.84], [-4.54, -0.32, 40.95], [-2.79, 4.83, 40.95], [-2.3, 6.18, 38.76], [-5.09, 5.64, 38.75], [-2.23, -1.14, 38.75], [-4.11, 4.61, 36.6], [-4.13, -2.78, 36.59], [-3.19, 7.28, 36.59], [-4.57, 6.96, 34.41], [-4.6, -0.32, 34.43], [-2.71, 4.83, 34.43], [-2.28, 6.16, 32.26], [-5.08, 5.65, 32.25], [-2.23, -1.15, 32.24], [-4.19, 4.62, 30.11], [-4.08, -2.73, 30.12], [-3.2, 7.24, 30.09], [-3.66, 2.25, 40.84], [-5.45, 4.39, 40.95], [-1.88, 0.11, 40.95], [-1.39, 1.46, 38.76], [-4.18, 0.92, 38.75], [-3.14, 3.57, 38.75], [-3.21, -0.11, 36.6], [-5.04, 1.93, 36.59], [-2.28, 2.57, 36.59], [-3.66, 2.25, 34.41], [-5.51, 4.41, 34.43], [-1.8, 0.09, 34.43], [-1.4, 1.46, 32.3], [-4.16, 0.91, 32.25], [-3.15, 3.6, 32.26], [-3.13, -0.11, 30.09], [-4.92, 1.95, 30.13], [-2.39, 2.57, 30.13], [-8.2, 3.82, 40.84], [-0.91, 2.82, 40.95], [-6.42, 1.68, 40.95], [-5.93, 3.03, 38.76], [-8.72, 2.49, 38.75], [-5.86, -4.29, 38.75], [-7.74, 1.46, 36.6], [-0.5, 0.36, 36.59], [-6.82, 4.14, 36.59], [-8.2, 3.82, 34.42], [-0.97, 2.83, 34.43], [-6.34, 1.66, 34.43], [-5.92, 3.04, 32.31], [-8.69, 2.47, 32.28], [-5.88, -4.26, 32.28], [-7.68, 1.52, 30.12], [-0.42, 0.33, 30.18], [-6.9, 4.15, 30.19]], "relaxed_positions_A": [[-3.63, -2.1, 7.05], [-5.45, -3.16, 8.48], [-5.45, -1.06, 9.92], [-3.63, -2.1, 12.93], [-5.44, -3.14, 14.36], [-5.44, -1.05, 15.8], [-3.63, -2.1, 18.81], [-5.44, -3.14, 20.25], [-5.44, -1.05, 21.68], [-3.64, -2.14, 24.67], [-5.38, -3.12, 26.2], [-5.46, -0.93, 27.48], [-5.45, 1.04, 7.05], [-7.27, -0.01, 8.48], [-7.26, 2.09, 9.92], [-5.44, 1.05, 12.93], [-7.26, 0.0, 14.36], [-7.26, 2.1, 15.8], [-5.44, 1.05, 18.81], [-7.26, 0.0, 20.25], [-7.26, 2.1, 21.68], [-5.49, 1.1, 24.54], [-7.27, -0.01, 25.98], [-7.3, 2.06, 27.6], [-1.82, 1.04, 7.05], [-3.64, -0.01, 8.48], [-3.63, 2.09, 9.92], [-1.81, 1.05, 12.93], [-3.63, 0.0, 14.36], [-3.63, 2.1, 15.8], [-1.81, 1.05, 18.81], [-3.63, 0.0, 20.25], [-3.63, 2.1, 21.68], [-1.75, 1.07, 24.58], [-3.64, 0.05, 25.92], [-3.59, 2.11, 27.37], [-3.63, 4.18, 7.05], [-5.45, 3.13, 8.48], [-5.45, 5.23, 9.92], [-3.63, 4.19, 12.93], [-5.44, 3.14, 14.36], [-5.44, 5.24, 15.8], [-3.63, 4.19, 18.81], [-5.44, 3.14, 20.25], [-5.44, 5.24, 21.68], [-3.66, 4.27, 24.6], [-5.41, 3.15, 26.0], [-5.29, 5.15, 27.63], [-7.26, 4.18, 7.05], [-1.82, 9.42, 8.48], [-7.26, -4.2, 9.92], [-7.26, 4.19, 12.93], [0.0, 0.0, 14.36], [-7.26, -4.19, 15.8], [-7.26, 4.19, 18.81], [0.0, 0.0, 20.25], [-7.26, -4.19, 21.68], [-7.3, 4.24, 24.74], [-0.05, 0.05, 26.15], [-7.29, -4.08, 27.63], [-7.26, -2.1, 7.05], [-1.82, 3.13, 8.48], [-1.82, 5.23, 9.92], [-7.26, -2.1, 12.93], [-1.81, 3.14, 14.36], [-1.81, 5.24, 15.8], [-7.26, -2.1, 18.81], [-1.81, 3.14, 20.25], [-1.81, 5.24, 21.68], [-7.15, -2.12, 24.62], [-1.81, 3.21, 25.94], [-1.75, 5.21, 27.48], [-1.82, 7.33, 7.05], [-3.64, 6.27, 8.48], [-1.82, -1.06, 9.92], [-1.81, 7.33, 12.93], [-3.63, 6.29, 14.36], [-1.81, -1.05, 15.8], [-1.81, 7.33, 18.81], [-3.63, 6.29, 20.25], [-1.81, -1.05, 21.68], [-1.84, 7.43, 24.68], [-3.6, 6.35, 26.12], [-1.96, -0.91, 27.57], [-7.31, -0.91, 40.92], [-1.83, 7.52, 41.04], [-5.53, -3.05, 41.03], [-5.04, -1.7, 38.84], [-7.82, -2.24, 38.84], [-6.78, 0.41, 38.84], [-6.85, -3.27, 36.68], [-1.42, 5.06, 36.68], [-5.93, -0.59, 36.68], [-7.3, -0.92, 34.49], [-1.91, 7.52, 34.51], [-5.45, -3.07, 34.51], [-5.06, -1.68, 32.35], [-7.84, -2.26, 32.29], [-6.77, 0.44, 32.3], [-6.94, -3.37, 30.14], [-1.28, 5.11, 30.01], [-6.03, -0.64, 30.08], [-4.58, 6.94, 40.92], [-4.55, -0.34, 41.04], [-2.81, 4.81, 41.03], [-2.31, 6.16, 38.84], [-5.1, 5.62, 38.84], [-2.25, -1.16, 38.84], [-4.13, 4.59, 36.68], [-4.14, -2.8, 36.68], [-3.21, 7.26, 36.68], [-4.58, 6.95, 34.48], [-4.62, -0.33, 34.51], [-2.72, 4.8, 34.51], [-2.29, 6.14, 32.33], [-5.14, 5.64, 32.28], [-2.22, -1.18, 32.26], [-4.24, 4.62, 30.14], [-4.24, -2.72, 30.14], [-3.1, 7.15, 30.09], [-3.68, 2.23, 40.92], [-5.46, 4.37, 41.04], [-1.9, 0.09, 41.03], [-1.41, 1.44, 38.84], [-4.19, 0.9, 38.84], [-3.15, 3.55, 38.84], [-3.22, -0.13, 36.68], [-5.05, 1.91, 36.68], [-2.3, 2.55, 36.68], [-3.68, 2.24, 34.48], [-5.54, 4.4, 34.5], [-1.81, 0.06, 34.49], [-1.41, 1.44, 32.33], [-4.18, 0.87, 32.31], [-3.17, 3.59, 32.3], [-3.14, -0.12, 30.13], [-4.88, 1.94, 30.18], [-2.49, 2.57, 30.14], [-8.21, 3.8, 40.92], [-0.92, 2.8, 41.04], [-6.44, 1.66, 41.03], [-5.94, 3.02, 38.84], [-8.73, 2.48, 38.84], [-5.88, -4.3, 38.84], [-7.76, 1.45, 36.68], [-0.51, 0.34, 36.68], [-6.84, 4.12, 36.68], [-8.21, 3.8, 34.5], [-1.0, 2.82, 34.5], [-6.35, 1.64, 34.51], [-5.94, 3.02, 32.36], [-8.71, 2.44, 32.32], [-5.9, -4.28, 32.33], [-7.66, 1.52, 30.12], [-0.45, 0.24, 30.22], [-6.91, 4.17, 30.23]], "largest_force_eV_per_A": 0.071}, "notes_on_the_results": {"warnings": ["The Fermi level has reached r²SCAN's own conduction band, whose carriers hold it back, so the barriers are less sure. The edges are read just behind the relaxed atoms."]}, "run_times": ["structure search with the learned potential PET-MAD and D3 (156 atoms): 155 s on 16 vCPUs (AMD EPYC).", "r²SCAN+rVV10 potentials and edges of a bulk crystal in our DFT code (3 atoms): 5 s on 16 vCPUs (AMD EPYC).", "HSE06 band edges of a bulk crystal in our DFT code (3 atoms): 8 s on 16 vCPUs (AMD EPYC).", "r²SCAN+rVV10 relaxation of a slab in our DFT code, 3 runs (72 to 156 atoms): 29 to 793 s each on 16 vCPUs (AMD EPYC, Intel Xeon).", "r²SCAN+rVV10 single point of a slab in our DFT code, 3 runs (72 to 156 atoms): 43 to 416 s each on 16 vCPUs (AMD EPYC, Intel Xeon)."]}